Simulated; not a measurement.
{"property": "local vibrational modes of a defect", "host": "diamond", "formula": "C", "defect": "N on a site of C paired with Sn on a site of C", "symbol": "N_C–Sn_C", "charge": "-1", "space_group_of_the_host": "Fd-3m", "series": ["Local modes of N on a site of C paired with another defect, in diamond", "Local modes of N_C–Sn_C in diamond, by charge", "Local modes of N_C–Sn_C(-1) across hosts"], "method": "Every value is calculated by DFT, and not measured, in the plane-wave PAW program VASP 6.6.1, and is in the meta-GGA r²SCAN unless it's under another method's name. The cell has 96 sites, on the lattice of r²SCAN in our DFT code, with one mean-value k-point, a cutoff of 500 eV and the PAW files C_GW_new, N_GW_new and Sn_d. Its charge has a uniform background, and its forces no correction for that. Each run began with a rough one in PBEsol, from neutral atoms, whose mismatch in charge can set off a BRMIX warning there. The form and spin that it starts from were the lowest at this charge in HSE06, in a search of many sites, shapes and spins in our DFT code, on an earlier build, in which this charge is stable for some Fermi levels. That leaves out states whose carrier spreads into the host's bands. Such a search misses a lower form in about 4% of cases. r²SCAN relaxed that start, and moved the light atom (N#1) by ±0.02 Å along three axes. The other force constants began as the perfect supercell's in r²SCAN, with guessed springs for new bonds. Those that a local mode needs were then calculated, by further moves along it, until at least 95% of it lay along calculated moves. That analysis is by our own code. To compare methods, the screened hybrid HSE06 and the GGAs PBEsol and RPBE were each set to relax the defect in that cell, and to move it there along the highest of those modes, up to three (only the highest of a degenerate set), allowing for a small change in their shape. All keep that one lattice. Each method's own would change its values. There is no dispersion term, spin–orbit coupling, temperature or zero-point expansion of the lattice.", "lab_check": "For modes of heavier atoms, r²SCAN passed a check against 45 measured lines in semiconductors, with none in an oxide. It found no mode for one. Its harmonic values of the rest were 2.0% off on average and 9% at worst, and its changes between defects in one host were 8% off, with the right sign in 269 of the 270 that were over 3%. HSE06 was about 2% off, and PBEsol and RPBE 3 to 4% too low. Over both H and heavier atoms, 45 isotope shifts were 4.6% off. Most of the measured lines were read in abstracts, reviews and tables, and no mode in a gap of the host's bands was among them.", "known_error": "In 95 defects in oxides, nitrides and other crystals with wide gaps, a cell of about twice this size changed local modes by 0.5% on average and 2.6% at most, but for one that relaxed otherwise. A 2×2×2 k-mesh changed those of about 120 defects by 0.2% on average and 3% at most. Harder PAW files at 950 eV changed 115 defects' modes by 0.5% on average and 7% at most. Moving every atom changed three defects' by at most 0.2%. A mode near a band's edge can count as local in one cell and not in another, and one can be missed if it's weakly localised, above all in a gap, or if it lies mostly on a displaced neighbour. Under 1,000 cm⁻¹ HSE06's values, which come from its forces, are now and then rough. ", "definitions": "A local mode here lies outside the perfect crystal's phonon bands (over 1% above their top, or in a gap and 2.5% clear of them), and has at least 30% of its kinetic energy on the light atoms and their neighbours. The defect's other atoms may have modes of their own, which are given apart, and only where they were calculated and lie over 2% above the bands. The point group is that of the atoms within about 3 Å of the defect, to 0.05 Å. Modes that it makes degenerate are given as one, at their mean, since the cell's shape and its k-points can split them, and can lower the point group too. Wavenumbers are harmonic unless they're called anharmonic, and are for each element's commonest isotope. Whether a mode shows in infrared absorption or Raman scattering isn't calculated. A light atom's force constants and own wavenumbers are with every other atom held, along its three principal axes, and aren't lines of a spectrum. Its quartiles are those of the wavenumbers among which its kinetic energy along that axis is shared once all atoms move. Inside the host's bands these are rough, since they rest mostly on the perfect crystal's force constants, and are no sharp lines. A small v is a vacancy.", "structure_in_r²SCAN": {"shape": "One N lies 0.67 Å from a 4-fold site of C, with 2 C at 1.34 to 1.35 Å and 1 Sn at 1.84 Å. One Sn lies 0.34 Å from a 4-fold site of C, with 1 N at 1.84 Å and 8 C at 1.90 to 2.55 Å. Those two atoms are 1.84 Å apart.", "point_group": "Cs", "atoms_Å": {"N#1": "0.000 0.000 0.000", "C#2": "0.931 0.452 0.851", "C#3": "-0.865 0.436 -0.939", "Sn#4": "0.685 -1.553 -0.712"}, "largest_force_left_eV/Å": 0.003}, "electrons_in_r²SCAN": {"net_spin_μB": 0, "least_gap_within_one_spin_at_the_k_point_eV": 2.46, "energies_of_other_net_spins_above_it_unrelaxed_eV": {"2 μB": 2.52}}, "top_of_the_host's_phonon_bands_in_r²SCAN": "1349 cm⁻¹, from the force constants of a perfect cell of 216 sites.", "local_modes": [{"r²SCAN_wavenumber_cm⁻¹": 1578, "degeneracy": 1, "lies": "17% above the host's phonon bands", "motion": "N#1 moves to and fro between C#2 and C#3, lengthening one distance as it shortens the other: an asymmetric stretch.", "shares_of_its_kinetic_energy": {"N#1": 0.56, "C#2": 0.24, "C#3": 0.18}, "moves_for_a_longest_of_1": {"N#1": "-0.70 -0.06 -0.71", "C#2": "0.44 0.35 0.43", "C#3": "0.36 -0.31 0.40"}, "changes_of_bonds_with_those_moves": {"N#1–C#2": 1.65, "N#1–C#3": -1.53}, "direction_of_N#1's_move": "3° from a ⟨110⟩ direction", "isotopes_in_r²SCAN": [{"change": "¹⁵N in place of ¹⁴N at N#1", "wavenumber_cm⁻¹": 1549, "shift_cm⁻¹": -29.3}], "by_method_cm⁻¹": {"r²SCAN": 1578, "HSE06": 1599, "PBEsol": 1570, "RPBE": 1564}, "methods'_range_as_%_of_their_mean": 2.2}], "light_atoms_in_r²SCAN": [{"atom": "N#1", "neighbours_Å": {"C#2": 1.34, "C#3": 1.349, "Sn#4": 1.841}, "principal_axes": [{"axis": "0.69 0.09 0.71", "force_constant_eV/Å²": 83.2, "own_wavenumber_cm⁻¹": 1271, "quartiles_cm⁻¹": [650, 1580, 1580]}, {"axis": "0.26 -0.95 -0.14", "force_constant_eV/Å²": 57.5, "own_wavenumber_cm⁻¹": 1057, "quartiles_cm⁻¹": [930, 1070, 1230]}, {"axis": "-0.67 -0.29 0.69", "force_constant_eV/Å²": 16.8, "own_wavenumber_cm⁻¹": 571, "quartiles_cm⁻¹": [430, 430, 610]}]}], "bonds_by_method_Å": {"mean from N#1 to C#2 and C#3": {"r²SCAN": 1.344, "HSE06": 1.347, "PBEsol": 1.349, "RPBE": 1.351}}, "host_crystal": {"primitive_cell_Å": ["0.0000 1.7799 -1.7799", "-1.7799 -1.7799 0.0000", "0.0000 1.7799 1.7799"], "supercell_matrices": {"96 sites": [[2, 4, 4], [0, 4, 1], [-2, 0, 3]]}}, "run_times": ["r²SCAN relaxation, force constants and local modes, in VASP, in the small cell (96 atoms): 1,386 s on 16 vCPUs (Intel Xeon).", "HSE06 relaxation and displacements, in VASP, in the small cell (96 atoms): 690 s on 16 vCPUs (Intel Xeon).", "PBEsol relaxation and displacements, in VASP, in the small cell (96 atoms): 138 s on 16 vCPUs (AMD EPYC).", "RPBE relaxation and displacements, in VASP, in the small cell (96 atoms): 208 s on 16 vCPUs (AMD EPYC).", "r²SCAN single point at another spin, in VASP, in the small cell (96 atoms): 82 s on 16 vCPUs (AMD EPYC)."]}